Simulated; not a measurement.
{"material": "R-3m PtCoO₂(01-12) on P2₁/c Ag₂SiS₃(001)", "family": "metals on semiconductors and insulators", "design": {"substrate": "Ag2SiS3", "film": "PtCoO2", "fit": 1}, "method": "One abrupt interface between two stoichiometric slabs in vacuum, at 0 K, with the film strained to the substrate. Indices are on the axes of each space group's standard setting. Each crystal was relaxed beforehand in r²SCAN+rVV10 in VASP. The learned potential PET-MAD ranked its faces and endings, and with D3 chose the arrangement, and but for magnetic metals and some other magnets set the film's thinning and inner displacements and each slab's far face, which DFT holds as they are. r²SCAN+rVV10 in our DFT code (PAW, 480 eV, dipole correction) relaxed up to 6 Å on each side of the interface, and the same atoms of each slab alone, for up to three pairs of endings. The values are those of the pair with the highest work of separation less the cost of its two cuts, which is the potential's less what the bare slabs gain in DFT. Band edges are those of the unstrained bulk crystals in HSE06, plus any spin–orbit shift from r²SCAN in VASP, lined up by the atoms' potentials in each slab's middle, and followed to the interface along any field there.", "check_against_measurements": {"summary": "The barriers were compared with published measurements on 249 pairs, whatever face was measured and with a pair's two barriers related by its measured gap, and were 0.45 eV off for electrons and 0.53 for holes (root mean square), with the largest misses on wide gaps. Their differences between two substrates under one metal beat predicting none, though for electrons only narrowly without the gaps of over 5 eV, but those between two metals on one substrate didn't: they were 0.44 eV off against 0.38, though 70% of those measured at 0.2 eV or more had the right sign. The works were compared with those of 62 pairs, mostly from liquid drops on ceramics or glass and then raised by 28% (the median by which the solid metals' calculated surface energies exceed their liquids' measured surface tensions), and were 0.76 J/m² too high on average, most of all on nitrides, SiC and diamond, and their differences were worse than predicting none (1.04 against 0.54 J/m²). The dipole is unchecked. Where two metals' barriers were calculated to differ by 0.65 eV or more, the measured difference was typically a third of that, so a ranking of metals is the calculation's, and may not hold in real contacts. The 25 electron barriers that were calculated at 0.6 eV or less, with 1.5 eV or more for holes, were 0.5 eV too low on average. About a fifth of the library was added after this comparison: most of its magnets, ordered alloys and semimetals, every crystal of over 24 atoms, and those with Pr, Nd or a noble gas. Eleven electron barriers with those metals, seven of them Cr's, were then 0.77 eV off, or 0.43 without Cr on BN, which was 2.2 eV too low. Three more were stopped unfinished.", "properties": {"electron barrier": {"bar": "missed, with an error in a change of substrate of 0.63 eV, against a bar of 0.40 and 1.31 for predicting no change", "least_change_taken_as_resolved": "0.65 eV"}, "hole barrier": {"bar": "missed, with an error in a change of substrate of 0.80 eV, against a bar of 0.40 and 1.71 for predicting no change", "least_change_taken_as_resolved": "0.8 eV"}}, "failed": {"a barrier's change between two metals on one substrate": "an error of 0.44 eV, against a bar of 0.40 and 0.38 for predicting no change", "work of separation": "an error in a change of 1.04 J/m², against a bar of 0.45 and 0.54 for predicting no change"}}, "warnings": ["Nothing tests how far the two crystals would react in time, or whether this interface could be grown. Other faces, endings or oxygen contents can give very different values."], "caution": "Some of these results are doubtful; see the notes after them.", "substrate": {"formula": "Ag2SiS3", "space_group": "P2_1/c", "lattice_lengths_A": [6.587, 6.612, 13.043], "face": "(001)", "cells_in_the_ending": 1, "outer_planes_before_relaxing": "Ag, S₂ at 1.1 Å, Ag at 1.6 Å, Si₂S at 2.8 Å (the cut goes through a plane of Ag₂, and leaves it partly filled, with Ag)", "on_the_relaxed_bare_face": "each element's outermost atom lies at a depth of 0.0 Å for Ag, 0.2 Å for S and 2.0 Å for Si", "hse06_gap_eV": 2.51, "r2scan_rvv10_gap_without_spin_orbit_coupling_eV": 1.82, "spin_orbit_coupling_included": true, "bare_ionisation_energy_eV": 6.14, "bare_electron_affinity_eV": 3.63}, "film": {"formula": "PtCoO2", "space_group": "R-3m", "lattice_lengths_A": [2.815, 2.815, 17.819], "face": "(01-12)", "cells_in_the_ending": 1, "outer_planes_before_relaxing": "O, PtCo at 0.5 Å, O at 1.1 Å, O at 2.4 Å", "on_the_relaxed_bare_face": "each element's outermost atom lies at a depth of 0.0 Å for O, 0.5 Å for Co and 0.6 Å for Pt", "note": "The lattice lengths are the unstrained crystal's, and the bare levels the strained film's.", "bare_work_function_eV": 5.09}, "fit": "5 cells of PtCoO₂(01-12) on 2 of Ag₂SiS₃(001), with [20-2-1] along [010], in 87.1 Å² and 196 atoms; the film is strained by +4.7% and −4.0% in the plane and +0.6% along its normal", "values": {"electron_barrier_eV": 1.37, "hole_barrier_eV": 1.13, "work_of_separation_J_per_m2": 0.71, "shortest_distance_across_A": 2.35, "interface_dipole_eV": 0.09}, "standard_errors": {"work_of_separation_J_per_m2": 0.01, "electron_barrier_eV": 0.09, "hole_barrier_eV": 0.09, "interface_dipole_eV": 0.1, "shortest_distance_across_A": 0.06}, "definitions": {"electron_barrier_eV": "The substrate's conduction edge less the Fermi level.", "hole_barrier_eV": "The Fermi level less the substrate's valence edge.", "work_of_separation_J_per_m2": "The energy to part the interface into two relaxed slabs, with the film still strained.", "shortest_distance_across_A": "The shortest distance between an atom of the substrate and one of the film.", "interface_dipole_eV": "How far joining raises the film's levels against the substrate's, from where a common vacuum level puts them.", "standard_errors": "Rough allowances for tied endings, a field in a slab, charge in r²SCAN's bands or a semimetal's gap on the k-mesh. They aren't statistical, and leave out the method's own error."}, "search": ["the learned potential PET-MAD, with D3's dispersion, relaxed 64 placings of 2 pairs of endings, and has a work of separation of 0.71 J/m² for this one", "Ag₂SiS₃ ends, before relaxing and in one cell of its face, in Ag, S₂ at 1.1 Å, Ag at 1.6 Å, Si₂S at 2.8 Å (the cut goes through a plane of Ag₂, and leaves it partly filled, with Ag)", "PtCoO₂ ends, before relaxing and in one cell of its face, in O, PtCo at 0.5 Å, O at 1.1 Å, O at 2.4 Å"], "other_endings": ["in the same DFT with Ag₂SiS₃ ending in Ag, S₂ at 1.2 Å, Ag at 1.7 Å, Si₂S at 2.8 Å (the cut goes through a plane of Ag₂, and leaves it partly filled, with Ag), which ranks 0.02 J/m² behind: electron barrier 1.19 eV, hole barrier 1.32 eV, dipole +0.29 eV and work of separation 0.69 J/m², with a bare ionisation energy of 6.13 eV for Ag₂SiS₃ and Co–S nearest across (its joined cell's furthest atom, of Ag, moved 1.72 Å; less sure, for a rearranged joined cell)", "another pair of endings ties with the first, in this ranking or in the potential's alone, so its values could have come first"], "bonding": "shortest distance across 2.35 Å (Co–S, the film's atom first); contacts within 1.17 times their covalent radii and 0.7 Å of both atoms' shortest: Co–S 1.1 per nm² at 2.35 Å, O–Ag 1.1 per nm² at 2.40 Å, Co–Ag 3.4 per nm² at 2.70–2.96 Å, Pt–Ag 5.7 per nm² at 2.72–3.24 Å", "structure": {"cell_A": [[0.0, 6.612, 0.0], [-13.175, 0.0, 0.0], [0.0, 0.0, 48.0]], "symbols": "Ag S S Ag S Si Si S Ag S S Ag Ag S S Ag S Si Si S Ag S S Ag Ag S S Ag S Si Si S Ag S S Ag Ag S S Ag S Si Si S Ag S S Ag Ag S S Ag S Si Si S Ag S S Ag Ag S S Ag S Si Si S Ag S S Ag Ag S S Ag S Si Si S Ag S S Ag Ag S S Ag S Si Si S Ag S S Ag O Co Pt O O Co Pt O O Co Pt O O Co Pt O O Co Pt O O Co Pt O O Co Pt O O Co Pt O O Co Pt O O Co Pt O O Co Pt O O Co Pt O O Co Pt O O Co Pt O O Co Pt O O Co Pt O O Co Pt O O Co Pt O O Co Pt O O Co Pt O O Co Pt O O Co Pt O O Co Pt O O Co Pt O O Co Pt O", "substrate_atoms": 96, "positions_from_the_learned_potential_A": [[-2.28, 3.22, 7.29], [-0.42, 1.69, 7.45], [-4.02, 4.85, 7.43], [-6.17, 3.92, 8.29], [-3.49, 1.19, 9.08], [-1.31, 1.07, 9.25], [-3.35, 5.64, 9.25], [-1.2, 5.54, 9.52], [-4.87, 2.58, 10.67], [-0.69, 2.01, 11.02], [-4.32, 5.0, 11.0], [-2.39, 3.53, 12.16], [-5.78, 0.22, 12.19], [-3.85, 1.68, 13.29], [-0.91, 5.32, 13.34], [-3.32, 5.88, 13.82], [-0.4, 2.18, 14.78], [-4.83, 2.28, 15.04], [-0.29, 4.33, 15.08], [-4.72, 4.44, 15.34], [-1.81, 0.73, 16.3], [-4.22, 1.29, 16.78], [-1.28, 4.94, 16.83], [-5.93, 6.39, 17.92], [-2.73, 3.08, 17.96], [-0.8, 1.63, 19.05], [-4.45, 4.6, 19.1], [-0.27, 4.04, 19.58], [-3.94, 1.13, 20.54], [-1.78, 1.03, 20.8], [-3.83, 5.59, 20.84], [-1.67, 5.48, 21.1], [-5.34, 2.57, 22.06], [-1.17, 2.01, 22.54], [-4.81, 4.98, 22.59], [-2.88, 3.53, 23.69], [-6.27, 0.22, 23.72], [-4.34, 1.74, 24.96], [-1.3, 5.16, 25.01], [-3.58, 6.02, 25.45], [-0.89, 1.88, 26.19], [-5.11, 2.48, 26.75], [-0.67, 3.99, 26.65], [-5.04, 4.62, 27.02], [-2.03, 0.31, 27.97], [-4.24, 1.63, 28.49], [-1.42, 4.5, 28.54], [-6.38, 0.42, 28.72], [-8.87, 3.22, 7.29], [-7.01, 1.69, 7.45], [-10.61, 4.85, 7.43], [-12.76, 3.92, 8.29], [-10.08, 1.19, 9.08], [-7.9, 1.07, 9.25], [-9.94, 5.64, 9.25], [-7.79, 5.54, 9.52], [-11.45, 2.58, 10.67], [-7.28, 2.01, 11.02], [-10.91, 5.0, 11.0], [-8.98, 3.53, 12.16], [-12.37, 0.22, 12.19], [-10.44, 1.68, 13.29], [-7.5, 5.32, 13.34], [-9.9, 5.88, 13.82], [-6.99, 2.18, 14.78], [-11.42, 2.28, 15.04], [-6.88, 4.33, 15.08], [-11.31, 4.44, 15.34], [-8.39, 0.73, 16.3], [-10.8, 1.29, 16.78], [-7.86, 4.94, 16.83], [-12.52, 6.39, 17.92], [-9.32, 3.08, 17.96], [-7.39, 1.63, 19.05], [-11.03, 4.6, 19.1], [-6.86, 4.04, 19.58], [-10.53, 1.13, 20.54], [-8.37, 1.03, 20.8], [-10.42, 5.59, 20.84], [-8.26, 5.48, 21.1], [-11.93, 2.57, 22.06], [-7.75, 2.01, 22.54], [-11.4, 4.98, 22.59], [-9.47, 3.53, 23.69], [-12.86, 0.22, 23.72], [-10.82, 1.54, 24.44], [-7.86, 5.28, 25.02], [-10.23, 5.82, 25.45], [-7.3, 2.32, 26.64], [-11.89, 1.87, 26.2], [-7.21, 4.48, 26.83], [-11.65, 3.97, 26.65], [-9.05, 1.51, 28.33], [-11.19, 0.58, 27.64], [-8.23, 5.3, 28.52], [-11.24, 4.91, 28.92], [-5.37, 2.74, 40.71], [-3.6, 2.5, 40.16], [-6.19, 4.39, 40.1], [-4.41, 0.82, 39.66], [-3.81, 2.91, 38.37], [-4.65, 1.3, 37.85], [-4.65, 4.61, 37.8], [-2.86, 1.01, 37.29], [-4.89, 1.79, 36.03], [-3.1, 1.5, 35.5], [-5.73, 3.48, 35.5], [-3.94, 6.5, 34.96], [-3.35, 1.99, 33.7], [-4.19, 0.38, 33.16], [-4.19, 3.69, 33.17], [-5.04, 5.37, 32.63], [-4.44, 0.84, 31.38], [-5.26, 5.8, 30.83], [-5.28, 2.55, 30.84], [-6.07, 4.23, 30.24], [-8.01, 1.42, 40.71], [-6.24, 1.18, 40.16], [-8.83, 3.06, 40.1], [-7.05, 6.11, 39.66], [-6.44, 1.59, 38.37], [-7.28, 6.59, 37.85], [-7.28, 3.28, 37.8], [-5.49, 6.3, 37.29], [-7.53, 0.47, 36.03], [-5.74, 0.18, 35.5], [-8.37, 2.16, 35.5], [-6.58, 5.17, 34.95], [-5.98, 0.67, 33.7], [-6.83, 5.66, 33.14], [-6.8, 2.38, 33.15], [-7.66, 4.06, 32.56], [-7.08, 6.13, 31.35], [-7.87, 4.5, 30.7], [-7.95, 1.25, 30.91], [-8.79, 2.9, 30.26], [-10.64, 0.09, 40.71], [-8.87, 6.47, 40.16], [-11.46, 1.74, 40.1], [-9.68, 4.79, 39.66], [-9.08, 0.27, 38.37], [-9.92, 5.27, 37.85], [-9.92, 1.96, 37.8], [-8.13, 4.98, 37.29], [-10.16, 5.76, 36.03], [-8.37, 5.47, 35.5], [-11.0, 0.84, 35.5], [-9.21, 3.85, 34.95], [-8.61, 5.96, 33.71], [-9.45, 4.36, 33.14], [-9.46, 1.06, 33.22], [-10.3, 2.75, 32.64], [-9.67, 4.86, 31.34], [-10.54, 3.22, 30.83], [-10.52, 6.6, 30.91], [-11.39, 1.65, 30.35], [-0.1, 5.38, 40.71], [-11.51, 5.15, 40.16], [-0.92, 0.42, 40.1], [-12.32, 3.47, 39.66], [-11.71, 5.56, 38.37], [-12.55, 3.94, 37.85], [-12.55, 0.64, 37.8], [-10.76, 3.66, 37.29], [-12.8, 4.43, 36.03], [-11.01, 4.14, 35.5], [-0.46, 6.13, 35.5], [-11.85, 2.53, 34.96], [-11.26, 4.65, 33.7], [-12.1, 3.04, 33.16], [-12.12, 6.32, 33.16], [-12.95, 1.42, 32.62], [-12.35, 3.54, 31.36], [-13.16, 1.88, 30.84], [-0.01, 5.26, 30.83], [-0.84, 0.34, 30.25], [-2.74, 4.06, 40.71], [-0.97, 3.82, 40.16], [-3.56, 5.71, 40.1], [-1.78, 2.15, 39.66], [-1.17, 4.24, 38.37], [-2.01, 2.62, 37.85], [-2.01, 5.93, 37.8], [-0.22, 2.33, 37.29], [-2.26, 3.11, 36.03], [-0.47, 2.82, 35.5], [-3.1, 4.81, 35.5], [-1.3, 1.21, 34.95], [-0.72, 3.32, 33.71], [-1.56, 1.71, 33.15], [-1.56, 5.02, 33.18], [-2.4, 0.1, 32.62], [-1.81, 2.2, 31.34], [-2.64, 0.53, 30.83], [-2.68, 3.91, 30.89], [-3.51, 5.57, 30.31]], "relaxed_positions_A": [[-2.28, 3.22, 7.29], [-0.42, 1.69, 7.45], [-4.02, 4.85, 7.43], [-6.17, 3.92, 8.29], [-3.49, 1.19, 9.08], [-1.31, 1.07, 9.25], [-3.35, 5.64, 9.25], [-1.2, 5.54, 9.52], [-4.87, 2.58, 10.67], [-0.69, 2.01, 11.02], [-4.32, 5.0, 11.0], [-2.39, 3.53, 12.16], [-5.78, 0.22, 12.19], [-3.85, 1.68, 13.29], [-0.91, 5.32, 13.34], [-3.32, 5.88, 13.82], [-0.4, 2.18, 14.78], [-4.83, 2.28, 15.04], [-0.29, 4.33, 15.08], [-4.72, 4.44, 15.34], [-1.81, 0.73, 16.3], [-4.22, 1.29, 16.78], [-1.28, 4.94, 16.83], [-5.93, 6.39, 17.92], [-2.73, 3.08, 17.96], [-0.8, 1.63, 19.05], [-4.45, 4.6, 19.1], [-0.27, 4.04, 19.58], [-3.94, 1.13, 20.54], [-1.78, 1.03, 20.8], [-3.83, 5.59, 20.84], [-1.67, 5.48, 21.1], [-5.34, 2.57, 22.06], [-1.17, 2.01, 22.54], [-4.81, 4.98, 22.59], [-2.88, 3.53, 23.69], [-6.27, 0.22, 23.72], [-4.33, 1.72, 24.89], [-1.29, 5.16, 24.93], [-3.61, 5.97, 25.4], [-0.89, 1.88, 26.17], [-5.08, 2.44, 26.7], [-0.7, 4.01, 26.6], [-5.02, 4.59, 27.01], [-2.06, 0.33, 27.95], [-4.25, 1.55, 28.45], [-1.52, 4.52, 28.43], [-6.41, 0.43, 28.74], [-8.87, 3.22, 7.29], [-7.01, 1.69, 7.45], [-10.61, 4.85, 7.43], [-12.76, 3.92, 8.29], [-10.08, 1.19, 9.08], [-7.9, 1.07, 9.25], [-9.94, 5.64, 9.25], [-7.79, 5.54, 9.52], [-11.45, 2.58, 10.67], [-7.28, 2.01, 11.02], [-10.91, 5.0, 11.0], [-8.98, 3.53, 12.16], [-12.37, 0.22, 12.19], [-10.44, 1.68, 13.29], [-7.5, 5.32, 13.34], [-9.9, 5.88, 13.82], [-6.99, 2.18, 14.78], [-11.42, 2.28, 15.04], [-6.88, 4.33, 15.08], [-11.31, 4.44, 15.34], [-8.39, 0.73, 16.3], [-10.8, 1.29, 16.78], [-7.86, 4.94, 16.83], [-12.52, 6.39, 17.92], [-9.32, 3.08, 17.96], [-7.39, 1.63, 19.05], [-11.03, 4.6, 19.1], [-6.86, 4.04, 19.58], [-10.53, 1.13, 20.54], [-8.37, 1.03, 20.8], [-10.42, 5.59, 20.84], [-8.26, 5.48, 21.1], [-11.93, 2.57, 22.06], [-7.75, 2.01, 22.54], [-11.4, 4.98, 22.59], [-9.47, 3.53, 23.69], [-12.86, 0.22, 23.72], [-10.82, 1.55, 24.44], [-7.84, 5.25, 25.03], [-10.21, 5.83, 25.42], [-7.27, 2.27, 26.65], [-11.89, 1.88, 26.2], [-7.19, 4.44, 26.84], [-11.66, 3.99, 26.65], [-9.06, 1.45, 28.36], [-11.21, 0.57, 27.63], [-8.21, 5.26, 28.53], [-11.33, 4.93, 28.93], [-5.39, 2.77, 40.75], [-3.62, 2.54, 40.21], [-6.21, 4.42, 40.14], [-4.43, 0.86, 39.7], [-3.82, 2.95, 38.41], [-4.66, 1.33, 37.89], [-4.66, 4.64, 37.85], [-2.87, 1.05, 37.33], [-4.91, 1.82, 36.08], [-3.12, 1.53, 35.54], [-5.75, 3.52, 35.54], [-3.95, 6.53, 35.0], [-3.36, 2.01, 33.74], [-4.2, 0.39, 33.19], [-4.2, 3.7, 33.21], [-5.04, 5.38, 32.66], [-4.43, 0.84, 31.4], [-5.24, 5.79, 30.85], [-5.29, 2.55, 30.92], [-6.06, 4.22, 30.27], [-8.02, 1.45, 40.75], [-6.25, 1.21, 40.21], [-8.84, 3.1, 40.14], [-7.06, 6.15, 39.7], [-6.46, 1.63, 38.41], [-7.3, 6.62, 37.89], [-7.3, 3.32, 37.85], [-5.51, 6.34, 37.33], [-7.54, 0.5, 36.08], [-5.75, 0.21, 35.54], [-8.38, 2.2, 35.54], [-6.59, 5.21, 34.99], [-5.99, 0.69, 33.74], [-6.84, 5.67, 33.17], [-6.82, 2.4, 33.21], [-7.66, 4.07, 32.61], [-7.07, 6.13, 31.38], [-7.87, 4.5, 30.72], [-7.94, 1.25, 30.95], [-8.78, 2.89, 30.27], [-10.66, 0.13, 40.75], [-8.89, 6.5, 40.21], [-11.48, 1.78, 40.14], [-9.7, 4.83, 39.7], [-9.09, 0.3, 38.41], [-9.93, 5.3, 37.89], [-9.93, 2.0, 37.85], [-8.14, 5.01, 37.33], [-10.18, 5.79, 36.08], [-8.39, 5.5, 35.54], [-11.02, 0.87, 35.54], [-9.22, 3.89, 34.99], [-8.62, 5.98, 33.74], [-9.45, 4.37, 33.17], [-9.47, 1.07, 33.24], [-10.3, 2.76, 32.67], [-9.67, 4.85, 31.37], [-10.54, 3.2, 30.85], [-10.52, 6.59, 30.94], [-11.39, 1.63, 30.36], [-0.12, 5.42, 40.75], [-11.52, 5.18, 40.21], [-0.94, 0.45, 40.14], [-12.33, 3.5, 39.7], [-11.73, 5.59, 38.41], [-12.57, 3.98, 37.89], [-12.57, 0.67, 37.85], [-10.78, 3.69, 37.33], [-12.81, 4.47, 36.08], [-11.02, 4.18, 35.54], [-0.48, 6.16, 35.54], [-11.86, 2.56, 35.0], [-11.26, 4.66, 33.74], [-12.1, 3.05, 33.19], [-12.11, 6.35, 33.21], [-12.95, 1.43, 32.66], [-12.35, 3.52, 31.41], [-13.15, 1.86, 30.87], [-0.0, 5.25, 30.91], [-0.82, 0.31, 30.29], [-2.75, 4.1, 40.75], [-0.98, 3.86, 40.21], [-3.57, 5.74, 40.14], [-1.79, 2.18, 39.7], [-1.19, 4.27, 38.41], [-2.03, 2.66, 37.89], [-2.03, 5.96, 37.85], [-0.24, 2.37, 37.33], [-2.27, 3.15, 36.08], [-0.48, 2.86, 35.54], [-3.11, 4.84, 35.54], [-1.32, 1.24, 34.99], [-0.73, 3.34, 33.74], [-1.57, 1.72, 33.18], [-1.57, 5.03, 33.21], [-2.4, 0.1, 32.65], [-1.81, 2.18, 31.37], [-2.62, 0.52, 30.85], [-2.67, 3.9, 30.93], [-3.49, 5.56, 30.33]], "largest_force_eV_per_A": 0.053}, "notes_on_the_results": {"known_limit": "Against measurements of liquid metals on crystals with a gap, this method's works of separation did worse than predicting no change. They are those of ideal, clean faces, and can be many times the measured ones, above all on diamond, SiC and nitrides. ", "warnings": ["Ag₂SiS₃'s bare levels, and so the dipole, are those of its partly filled plane, and may be far from a real surface's. So may the line-up, where the crystals hardly bond.", "The joined cell has rearranged, moving an atom of Ag in Ag₂SiS₃ by 2.3 Å, and another search could end elsewhere."]}, "run_times": ["structure search with the learned potential PET-MAD and D3 (196 atoms): 624 s on 16 vCPUs (AMD EPYC).", "r²SCAN+rVV10 potentials and edges of a bulk crystal in our DFT code (24 atoms): 13 s on 16 vCPUs (AMD EPYC).", "HSE06 band edges of a bulk crystal in our DFT code (24 atoms): 30 s on 60 vCPUs (AMD EPYC).", "r²SCAN+rVV10 relaxation of a slab in our DFT code, 5 runs (96 to 196 atoms): 109 to 961 s each on 16 vCPUs (AMD EPYC).", "r²SCAN+rVV10 single point of a slab in our DFT code, 2 runs (196 atoms): 617 to 988 s each on 60 vCPUs (Intel Xeon).", "r²SCAN+rVV10 single point of a slab in our DFT code, 3 runs (96 to 100 atoms): 174 to 220 s each on 16 vCPUs (AMD EPYC)."]}